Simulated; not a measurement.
{"formula": "Mn2As3", "space_group": "C2/m", "property": "orbital make-up of the electronic states", "method": {"name": "r²SCAN, with Löwdin's projections of the states", "program": "our DFT code", "known_error": "In our tests on 61 crystals, our DFT code and VASP agreed within 0.05 eV on a centre and 1 point on a share nine times in ten, but another choice of orbitals often changes a share by 10 to 60% of itself, and typically moves a centre by 0.1 eV, or by 0.3 for an early metal's d and 0.7 for a metal's p."}, "notes": ["Our DFT code projects the states on free atoms' orbitals, made orthogonal by Löwdin's method, and our own script averages over energy, so counts and shares are approximate.", "A shell's centre is the mean energy of the middle 80% of its filled states, over all its element's atoms, and its marks are the means around their 10% and 90% points. Its count includes its share of the bonds, so a formally empty shell has one too.", "Energies are from the Fermi level, and states are counted down to −12 eV, or −17 for As 4s and As 4p. A shell may have gaps between its marks, so its centre is a mean and needn't be a level. Weight in a distant band can pull a mark far out, and the centre too.", "Densities of states are of both spins, and are converged to about 5%, except beside narrow peaks and in dips. Those at the Fermi level are averaged over about 0.1 eV, so beside a steep edge they take in its tail.", "The rest of the states lies in shells that aren't named, such as most elements' outer s, or in no orbital, as between the atoms. Most metals' empty p shells aren't projected on, so their neighbours' counts and shares take in part of that weight.", "The remaining notes are on the crystal's structure and ground state.", "r²SCAN can give a metal moments that are too large, or that the real one lacks, and can choose the wrong order.", "r²SCAN's large moments on Mn made several metals' volumes over 5% too large in our tests."], "structure": {"cell": {"a": 12.82, "b": 3.65, "c": 9.584, "beta": 124.74}, "sites": [["Mn", "4i", 0.1201, 0, 0.3422], ["Mn", "4i", 0.2467, 0, 0.1541], ["As", "4i", 0.1197, 0, 0.8372], ["As", "4i", 0.3571, 0, 0.4669], ["As", "4i", 0.3978, 0, 0.8617]], "relaxed_in": "r²SCAN", "starting_structure": "a guess, made by putting other elements into another crystal's structure, and relaxing or resizing it with learned potentials"}, "values": {"filled_shells": {"Mn 3d": {"electrons_per_atom": 5.5, "centre_eV": -3.22, "lower_mark_eV": -4.7, "upper_mark_eV": -1.5}, "As 4s": {"electrons_per_atom": 1.8, "centre_eV": -11.04, "lower_mark_eV": -12.8, "upper_mark_eV": -6.8}, "As 4p": {"electrons_per_atom": 3.7, "centre_eV": -3.18, "lower_mark_eV": -5.8, "upper_mark_eV": -1.0}}, "states_at_the_fermi_level_per_eV_per_atom": 0.27, "mean_states_per_eV_per_atom_in_ranges_from_the_fermi_level": {"−1.5 to 0 eV": 0.43, "−0.3 to 0 eV": 0.27, "0 to 0.3 eV": 0.32, "0 to 1.5 eV": 0.58}, "shares_at_the_fermi_level_percent": {"As 4p": 58, "Mn 3d": 30, "As 4s": 6, "the rest": 5}, "states_at_the_fermi_level_per_eV_per_atom_of_its_element": {"Mn 3d": 0.21, "As 4s": 0.028, "As 4p": 0.27}}, "ground_state": {"method": "r²SCAN", "program": "our DFT code", "energy_above_hull_meV_per_atom": 65, "magnetic_order": "ferromagnetic"}, "notes_on_the_results": {"notes": ["Within 1.5 eV of the Fermi level the density of states, per eV and atom and averaged over about 0.1 eV, is highest (0.92) at the upper end of that range. Within 1.5 eV of the Fermi level it is lowest (0.26) at −0.10 eV."]}, "run_times": {"this_property": ["Our DFT code, r²SCAN single point with density of states (10 atoms, 10×10×10 k-mesh, 19×19×19 k-mesh for the density of states, spin-polarised): 4.5 min on 16 vCPUs (AMD EPYC)."]}}